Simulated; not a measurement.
{"formula": "Gd3AlS6", "space_group": "Cmc2_1", "property": "band gap", "method": {"name": "HSE06, without phonons or spin–orbit coupling", "program": "dft", "known_error": "In our tests on 150 semiconductors to which it gave 1 to 4 eV, HSE06 missed the measured gap by 0.3 eV on average, and was up to about 1 eV too narrow in ionic ones."}, "notes": ["HSE06 with spin–orbit coupling isn't set up here for magnets.", "Coordinates of k are in the reciprocal axes of the conventional cell.", "The remaining notes are on the crystal's structure and ground state.", "r²SCAN can choose the wrong magnetic order, or give one to a crystal that really has none."], "caution": "The crystal's structure or ground state is in some doubt; see the notes after the results.", "structure": {"cell": {"a": 10.781, "b": 13.388, "c": 6.495}, "sites": [["Gd", "4a", 0, 0.0999, 0], ["Gd", "8b", 0.1846, 0.3995, 0.0837], ["Al", "4a", 0, 0.3003, 0.6253], ["S", "4a", 0, 0.2833, 0.2808], ["S", "4a", 0, 0.4575, 0.7612], ["S", "8b", 0.1623, 0.0279, 0.2916], ["S", "8b", 0.163, 0.2346, 0.7941]], "relaxed_in": "r²SCAN", "starting_structure": "a guess, made by putting other elements into another crystal's structure, and relaxing or resizing it with learned potentials"}, "values": {"band_gap_eV": 3.13, "gap_type": "direct", "valence_top_at": "zone-boundary point k = (0, 1, 0)", "conduction_bottom_at": "zone-boundary point k = (0, 1, 0)", "least_direct_gap_eV": 3.13, "band_gap_with_spin_orbit_eV": null}, "ground_state": {"method": "r²SCAN", "program": "dft", "energy_above_hull_meV_per_atom": 0, "band_gap_eV": 2.5, "magnetic_order": "antiferromagnetic", "kind_of_order_is_decided_in_this_method": false}, "notes_on_the_results": {"notes": ["The remaining notes are on the crystal's structure and ground state.", "The magnetic order is undecided, since the lowest states are too close to rank with confidence.", "The gap depends on the order: in r²SCAN and on the same k-points, another state, with a net moment of 7.0 μB per formula unit, has a gap that is 0.05 eV narrower."]}, "run_times": {"this_property": ["HSE06 single point (20 atoms, 16 k-points, spin-polarised): 66 s on 16 vCPUs (Intel Xeon)."]}}